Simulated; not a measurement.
{"material": "P6/mmm LaGa₂(10-11) on P6₃/mmc BaAgP(10-12)", "family": "metals on semiconductors and insulators", "design": {"substrate": "BaAgP", "film": "LaGa2", "fit": 1}, "method": "One abrupt interface between two stoichiometric slabs in vacuum, at 0 K, with the film strained to the substrate. Indices are on the axes of each space group's standard setting. Each crystal was relaxed beforehand in r²SCAN+rVV10 in VASP. The learned potential PET-MAD ranked its faces and endings, and with D3 chose the arrangement, and but for magnetic metals and some other magnets set the film's thinning and inner displacements and each slab's far face, which DFT holds as they are. r²SCAN+rVV10 in our DFT code (PAW, 480 eV, dipole correction) relaxed up to 6 Å on each side of the interface, and the same atoms of each slab alone, for up to three pairs of endings. The values are those of the pair with the highest work of separation less the cost of its two cuts, which is the potential's less what the bare slabs gain in DFT. Band edges are those of the unstrained bulk crystals in HSE06, plus any spin–orbit shift from r²SCAN in VASP, lined up by the atoms' potentials in each slab's middle, and followed to the interface along any field there.", "check_against_measurements": {"summary": "The barriers were compared with published measurements on 249 pairs, whatever face was measured and with a pair's two barriers related by its measured gap, and were 0.45 eV off for electrons and 0.53 for holes (root mean square), with the largest misses on wide gaps. Their differences between two substrates under one metal beat predicting none, though for electrons only narrowly without the gaps of over 5 eV, but those between two metals on one substrate didn't: they were 0.44 eV off against 0.38, though 70% of those measured at 0.2 eV or more had the right sign. The works were compared with those of 62 pairs, mostly from liquid drops on ceramics or glass and then raised by 28% (the median by which the solid metals' calculated surface energies exceed their liquids' measured surface tensions), and were 0.76 J/m² too high on average, most of all on nitrides, SiC and diamond, and their differences were worse than predicting none (1.04 against 0.54 J/m²). The dipole is unchecked. Where two metals' barriers were calculated to differ by 0.65 eV or more, the measured difference was typically a third of that, so a ranking of metals is the calculation's, and may not hold in real contacts. The 25 electron barriers that were calculated at 0.6 eV or less, with 1.5 eV or more for holes, were 0.5 eV too low on average. About a fifth of the library was added after this comparison: most of its magnets, ordered alloys and semimetals, every crystal of over 24 atoms, and those with Pr, Nd or a noble gas. Eleven electron barriers with those metals, seven of them Cr's, were then 0.77 eV off, or 0.43 without Cr on BN, which was 2.2 eV too low. Three more were stopped unfinished.", "properties": {"electron barrier": {"bar": "missed, with an error in a change of substrate of 0.63 eV, against a bar of 0.40 and 1.31 for predicting no change", "least_change_taken_as_resolved": "0.65 eV"}, "hole barrier": {"bar": "missed, with an error in a change of substrate of 0.80 eV, against a bar of 0.40 and 1.71 for predicting no change", "least_change_taken_as_resolved": "0.8 eV"}}, "failed": {"a barrier's change between two metals on one substrate": "an error of 0.44 eV, against a bar of 0.40 and 0.38 for predicting no change", "work of separation": "an error in a change of 1.04 J/m², against a bar of 0.45 and 0.54 for predicting no change"}}, "known_limit": "Against measurements of liquid metals on crystals with a gap, this method's works of separation did worse than predicting no change. They are those of ideal, clean faces, and can be many times the measured ones, above all on diamond, SiC and nitrides.", "warnings": ["Nothing tests how far the two crystals would react in time, or whether this interface could be grown. Other faces, endings or oxygen contents can give very different values."], "substrate": {"formula": "BaAgP", "space_group": "P6_3/mmc", "lattice_lengths_A": [4.484, 4.484, 8.865], "face": "(10-12)", "cells_in_the_ending": 1, "outer_planes_before_relaxing": "AgP, Ba₂ at 0.5 Å, AgP at 1.0 Å, AgP at 2.9 Å", "on_the_relaxed_bare_face": "each element's outermost atom lies at a depth of 0.0 Å for Ag, 0.0 Å for Ba and 0.1 Å for P", "hse06_gap_eV": 0.73, "r2scan_rvv10_gap_without_spin_orbit_coupling_eV": 0.39, "spin_orbit_coupling_included": true, "bare_ionisation_energy_eV": 3.18, "bare_electron_affinity_eV": 2.44}, "film": {"formula": "LaGa2", "space_group": "P6/mmm", "lattice_lengths_A": [4.283, 4.283, 4.457], "face": "(10-11)", "cells_in_the_ending": 1, "outer_planes_before_relaxing": "Ga, La at 0.5 Å, Ga at 1.0 Å, Ga at 2.9 Å", "on_the_relaxed_bare_face": "each element's outermost atom lies at a depth of 0.0 Å for Ga and 0.3 Å for La", "note": "The lattice lengths are the unstrained crystal's, and the bare levels the strained film's.", "bare_work_function_eV": 3.76}, "fit": "2 cells of LaGa₂(10-11) on 1 of BaAgP(10-12), with [1-210] along [1-210], in 52.8 Å² and 78 atoms; the film is strained by +4.7% and +1.6% in the plane and −2.1% along its normal", "values": {"electron_barrier_eV": 0.34, "hole_barrier_eV": 0.39, "work_of_separation_J_per_m2": 1.78, "shortest_distance_across_A": 2.47, "interface_dipole_eV": 0.97}, "standard_errors": {}, "definitions": {"electron_barrier_eV": "The substrate's conduction edge less the Fermi level.", "hole_barrier_eV": "The Fermi level less the substrate's valence edge.", "work_of_separation_J_per_m2": "The energy to part the interface into two relaxed slabs, with the film still strained.", "shortest_distance_across_A": "The shortest distance between an atom of the substrate and one of the film.", "interface_dipole_eV": "How far joining raises the film's levels against the substrate's, from where a common vacuum level puts them."}, "search": ["the learned potential PET-MAD, with D3's dispersion, relaxed 32 placings, and has a work of separation of 1.81 J/m² for this one", "BaAgP ends, before relaxing and in one cell of its face, in AgP, Ba₂ at 0.5 Å, AgP at 1.0 Å, AgP at 2.9 Å", "LaGa₂ ends, before relaxing and in one cell of its face, in Ga, La at 0.5 Å, Ga at 1.0 Å, Ga at 2.9 Å"], "other_endings": [], "bonding": "shortest distance across 2.47 Å (Ga–P, the film's atom first); contacts within 1.17 times their covalent radii and 0.7 Å of both atoms' shortest: Ga–P 1.9 per nm² at 2.47 Å, Ga–Ag 1.9 per nm² at 2.61 Å, La–Ag 5.7 per nm² at 3.25–3.30 Å, La–P 1.9 per nm² at 3.30 Å, Ga–Ba 3.8 per nm² at 3.31–3.51 Å", "structure": {"cell_A": [[4.484, 0.0, 0.0], [0.0, 11.785, 0.0], [0.0, 0.0, 48.0]], "symbols": "Ag P Ba Ba Ag P Ag P Ba Ba Ag P Ag P Ba Ba Ag P Ag P Ba Ba Ag P Ag P Ba Ba Ag P Ag P Ba Ba Ag P Ag P Ba Ba Ag P Ag P Ba Ba Ag P Ga La Ga Ga La Ga Ga La Ga Ga La Ga Ga La Ga Ga La Ga Ga La Ga Ga La Ga Ga La Ga Ga La Ga", "substrate_atoms": 48, "positions_from_the_learned_potential_A": [[2.24, 2.5, 6.56], [0.0, 8.08, 6.54], [2.24, 5.83, 6.57], [4.48, 11.4, 6.85], [2.25, 9.01, 7.21], [0.0, 3.05, 7.21], [0.0, 4.91, 9.11], [2.24, 10.85, 9.15], [4.48, 8.24, 9.72], [2.24, 2.37, 9.77], [0.0, 11.63, 10.19], [2.24, 5.68, 10.15], [2.24, 7.4, 12.14], [4.48, 1.51, 12.14], [2.24, 10.78, 12.62], [0.0, 4.88, 12.62], [2.24, 2.36, 13.11], [0.0, 8.26, 13.11], [4.48, 9.96, 15.06], [2.24, 4.07, 15.06], [0.0, 1.55, 15.54], [2.24, 7.44, 15.54], [0.0, 4.92, 16.03], [2.24, 10.82, 16.03], [2.24, 0.74, 17.98], [4.48, 6.63, 17.98], [2.24, 4.11, 18.46], [0.0, 10.0, 18.46], [2.24, 7.48, 18.95], [0.0, 1.59, 18.95], [4.48, 3.3, 20.9], [2.24, 9.19, 20.9], [0.0, 6.67, 21.38], [2.24, 0.78, 21.38], [0.0, 10.04, 21.87], [2.24, 4.15, 21.87], [2.24, 5.86, 23.8], [4.48, 11.76, 23.78], [2.24, 9.22, 24.3], [4.48, 3.33, 24.32], [2.24, 0.81, 24.75], [4.48, 6.76, 24.78], [0.0, 8.3, 26.83], [2.24, 2.45, 26.74], [0.0, 11.71, 27.12], [2.24, 5.82, 27.16], [0.0, 3.21, 27.8], [2.24, 9.22, 27.86], [0.01, 10.3, 41.46], [2.25, 0.64, 41.16], [2.25, 9.26, 40.66], [0.01, 1.36, 39.03], [0.01, 9.84, 38.33], [2.25, 0.65, 37.97], [2.25, 10.75, 36.11], [0.01, 1.52, 35.65], [0.01, 9.96, 35.19], [2.24, 2.47, 33.25], [2.25, 10.86, 32.89], [0.0, 1.47, 32.47], [0.0, 0.05, 30.41], [2.25, 2.49, 30.0], [2.24, 10.67, 29.84], [2.25, 4.41, 41.46], [0.01, 6.53, 41.16], [0.01, 3.37, 40.66], [2.25, 7.25, 39.03], [2.26, 3.95, 38.33], [0.01, 6.54, 37.97], [0.01, 4.86, 36.11], [2.25, 7.41, 35.65], [2.25, 4.07, 35.19], [0.0, 8.27, 33.36], [0.01, 4.96, 32.92], [2.25, 7.56, 32.35], [2.24, 5.71, 30.69], [0.01, 8.34, 30.07], [0.0, 4.93, 29.74]], "relaxed_positions_A": [[2.24, 2.5, 6.56], [0.0, 8.08, 6.54], [2.24, 5.83, 6.57], [4.48, 11.4, 6.85], [2.25, 9.01, 7.21], [0.0, 3.05, 7.21], [0.0, 4.91, 9.11], [2.24, 10.85, 9.15], [4.48, 8.24, 9.72], [2.24, 2.37, 9.77], [0.0, 11.63, 10.19], [2.24, 5.68, 10.15], [2.24, 7.4, 12.14], [4.48, 1.51, 12.14], [2.24, 10.78, 12.62], [0.0, 4.88, 12.62], [2.24, 2.36, 13.11], [0.0, 8.26, 13.11], [4.48, 9.96, 15.06], [2.24, 4.07, 15.06], [0.0, 1.55, 15.54], [2.24, 7.44, 15.54], [0.0, 4.92, 16.03], [2.24, 10.82, 16.03], [2.24, 0.74, 17.98], [4.48, 6.63, 17.98], [2.24, 4.11, 18.46], [0.0, 10.0, 18.46], [2.24, 7.48, 18.95], [0.0, 1.59, 18.95], [4.48, 3.3, 20.9], [2.24, 9.19, 20.9], [0.0, 6.67, 21.38], [2.24, 0.78, 21.38], [0.0, 10.04, 21.87], [2.24, 4.15, 21.87], [2.24, 5.87, 23.81], [4.48, 11.75, 23.78], [2.24, 9.23, 24.3], [4.48, 3.34, 24.32], [2.24, 0.81, 24.76], [4.48, 6.76, 24.77], [0.0, 8.33, 26.82], [2.24, 2.47, 26.73], [0.0, 11.75, 27.14], [2.24, 5.83, 27.19], [0.0, 3.25, 27.78], [2.24, 9.23, 27.83], [0.0, 10.12, 41.58], [2.24, 0.46, 41.28], [2.25, 9.08, 40.78], [-0.0, 1.18, 39.16], [0.01, 9.66, 38.45], [2.24, 0.47, 38.09], [2.24, 10.57, 36.23], [0.0, 1.34, 35.77], [0.0, 9.78, 35.31], [2.24, 2.38, 33.31], [2.24, 10.75, 32.94], [0.0, 1.44, 32.51], [0.0, 0.02, 30.45], [2.24, 2.55, 30.02], [2.24, 10.68, 29.83], [2.25, 4.23, 41.58], [0.0, 6.36, 41.28], [0.0, 3.19, 40.78], [2.24, 7.07, 39.16], [2.25, 3.77, 38.45], [-0.0, 6.36, 38.09], [0.0, 4.68, 36.23], [2.24, 7.23, 35.77], [2.24, 3.89, 35.31], [0.0, 8.19, 33.41], [0.0, 4.86, 32.97], [2.24, 7.47, 32.44], [2.24, 5.74, 30.7], [0.0, 8.38, 30.12], [0.0, 4.99, 29.73]], "largest_force_eV_per_A": 0.023}, "run_times": ["structure search with the learned potential PET-MAD and D3 (78 atoms): 156 s on 16 vCPUs (AMD EPYC).", "r²SCAN+rVV10 potentials and edges of a bulk crystal in our DFT code (6 atoms): 8 s on 16 vCPUs (AMD EPYC).", "HSE06 band edges of a bulk crystal in our DFT code (6 atoms): 8 s on 16 vCPUs (AMD EPYC).", "r²SCAN+rVV10 relaxation of a slab in our DFT code, 3 runs (30 to 78 atoms): 46 to 288 s each on 16 vCPUs (AMD EPYC).", "r²SCAN+rVV10 single point of a slab in our DFT code, 3 runs (30 to 78 atoms): 35 to 234 s each on 16 vCPUs (AMD EPYC)."]}